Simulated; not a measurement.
{"subject": "Diffusion of Ge along the (10-11)[1-210] symmetric tilt boundary of Ru (hcp)", "series": ["Solutes and the host's own atoms diffusing along the (10-11)[1-210] symmetric tilt boundary of Ru (hcp), in which the moving element changes", "Diffusion of Ge along grain boundaries of Ru (hcp), in which the boundary changes", "Diffusion of Ge along the (10-11)[1-210] symmetric tilt boundary of metals, in which the host changes"], "method": "Plane-wave PAW r²SCAN, at a cutoff of 450 eV, with no spin–orbit coupling, zero-point energy, tunnelling or entropy. The periodic cell has 140 sites and one defect, 8.3 Å from its images. Its size is fixed, as are the atoms at its second boundary, 14.4 Å away. The perfect crystal's cell has 96 sites, and meshes that are about as dense. A learned potential proposed the defect's forms and the hops between them, some of several atoms at once, within about 4.5 Å of the boundary. An optimiser of ours then relaxed on r²SCAN's forces the forms that might be lowest, and the forms and saddles of the lowest routes, aiming at 0.03 eV/Å, on 6 k-points and with a Gaussian smearing of 0.25 eV. Those runs had no spin. It passed by those of the host's hops that the potential, corrected by the case's DFT results, put about 0.3 eV or more under their route's top. Hops in which atoms pass from site to site in a ring round the cell were left out. Each relaxed hop was traced from end to end, in steps that move no atom by more than about 1 Å, so a short one may have no points but its ends and its top. No frequencies were calculated. Each energy is a single point on 29 k-points, with a search for lower electronic states, extrapolated from a smearing of 0.15 eV. There the program solves a few k-points and interpolates to the rest, and the search's trials take a coarser mesh. The other methods are such single points on r²SCAN's deciding structures, on 29 k-points, scaled to their own volume of Ru: PBEsol (360 eV, lengths × 0.9954) and RPBE (360 eV, lengths × 1.0116). Lengths, charges and moments are r²SCAN's. A route is a chain of hops that carries Ge on without end, at least partly along the named direction, and its migration barrier is its highest point over that defect's lowest form. A guest and its vacancy or extra atom travel together, within about half the cell's width, so routes on which they part are left out. Each activation energy counts from the lowest state in its own cell, so where the boundary binds the mover it can have a higher one than the crystal and still carry more. An activation energy adds the cost of forming that defect from the lowest state of Ge in the same cell, with the host's atoms taken from or given to the perfect crystal.", "known_errors": "In random cases without a gap, a second search, twice as hard and on another potential, changed the easiest direction's value by 0.03 eV on average (2% of the mean value), and by over 0.1 eV in 4 of 32, and the other direction's by 0.02 eV on average (1% of the mean value), and by over 0.1 eV in 3 of 32. In tests, mostly of metals' grain boundaries, a new search in a cell of about twice the area changed the easiest direction's value by 0.15 eV on average (8% of the mean value), and by over 0.1 eV in 7 of 12, and the other direction's by 0.13 eV on average (6% of the mean value), and by over 0.1 eV in 3 of 11. One ordered boundary or interface at 0 K isn't a real one, which is more disordered and has many routes.", "lab_check": "This sort missed its lab check, of activation energies in metals. Differences between guests in one metal were off by 0.41 eV, or 148% of their measured size. Differences between metals' self-diffusion were off by 0.50 eV, or 54% of their measured size. Most guests' measurements are of the triple product, which includes segregation, and were compared with the route's top over the guest in the perfect crystal. The median of three of our higher-energy boundaries stood for a polycrystal. Each was taken in its easiest direction, though a real polycrystal needs the harder ones too.", "clean_boundary": {"method": "r²SCAN", "crystal": "hcp", "disorientation_deg": 57.59, "energy_J_m2": 0.591, "excess_volume_A": 0.06, "work_of_separation_J_m2": 5.73, "roomiest_hole_radius_A": 1.89, "roomiest_hole_radius_in_the_bulk_A": 1.89, "repeat_in_coincidence_cells": 1, "found_by": "A search of 1,969 trials on interatomic potentials, ranked by the learned PET-MAD, varied the grains' slide, the boundary's number of atoms and its repeat, at the crystal's composition. r²SCAN relaxed the lowest candidates, and this is the lowest of those that ended soundly, or the simplest that ties with it."}, "in_the_perfect_crystal": [{"defect": "Ge on a site", "searched": {"PET-MAD": {"starts": 5, "forms": 1}, "r²SCAN": {"forms": 1}}, "forms": [{"form": "A", "Ge": {"neighbours_A": {"Ru": [2.66, 2.66, 2.66, 2.66, 2.66, 2.67, 2.73, 2.73, 2.73, 2.73, 2.73, 2.73]}, "next_atom_beyond_those_A": 3.78, "Voronoi_volume_A3": 13.9, "from_the_nearest_Ru_site_A": 0.0, "Bader_charge_e": 0.19}, "over_the_lowest_form_eV": {"r²SCAN": 0.0}}], "lowest_form_over_the_lowest_state_of_Ge_here_eV": {"r²SCAN": 0.0, "PBEsol": 0.0, "RPBE": 0.0}}, {"defect": "Ge in place of Ru, with one Ru vacancy", "searched": {"PET-MAD": {"starts": 40, "forms": 9, "paths": 29}, "r²SCAN": {"forms": 2, "paths": 3, "further_tops_looked_at": 1}}, "forms": [{"form": "A", "Ge": {"neighbours_A": {"Ru": [2.61, 2.61, 2.65, 2.65, 2.7, 2.72, 2.72, 2.73, 2.73, 2.78, 2.78]}, "next_atom_beyond_those_A": 3.72, "Voronoi_volume_A3": 15.1, "from_the_nearest_Ru_site_A": 0.09, "Bader_charge_e": 0.16}, "emptiest_Ru_site_before_it_was_emptied": {"neighbours_A": {"Ru": [2.64, 2.64, 2.64, 2.64, 2.64, 2.64, 2.7, 2.7, 2.7, 2.7, 2.7, 2.7]}, "next_atom_beyond_those_A": 3.78, "Voronoi_volume_A3": 13.5}, "nearest_atom_to_that_site_now_A": 2.55, "Ge_to_that_A": 2.55, "over_the_lowest_form_eV": {"r²SCAN": 0.0}}, {"form": "B", "Ge": {"neighbours_A": {"Ru": [2.64, 2.64, 2.66, 2.66, 2.66, 2.69, 2.69, 2.73, 2.74, 2.77, 2.81]}, "next_atom_beyond_those_A": 3.73, "Voronoi_volume_A3": 15.0, "from_the_nearest_Ru_site_A": 0.07, "Bader_charge_e": 0.14}, "emptiest_Ru_site_before_it_was_emptied": {"neighbours_A": {"Ru": [2.64, 2.64, 2.64, 2.64, 2.64, 2.64, 2.7, 2.7, 2.7, 2.7, 2.7, 2.7]}, "next_atom_beyond_those_A": 3.78, "Voronoi_volume_A3": 13.5}, "nearest_atom_to_that_site_now_A": 2.61, "Ge_to_that_A": 2.64, "over_the_lowest_form_eV": {"r²SCAN": 0.09}}], "lowest_form_over_the_lowest_state_of_Ge_here_eV": {"r²SCAN": 2.39, "PBEsol": 2.6, "RPBE": 2.25}, "main_hops": [{"hop": 1, "between_forms": ["A", "A"], "atoms_that_move_A": [["Ge", 2.46]], "Ge_at_the_top": {"neighbours_A": {"Ru": [2.41, 2.41, 2.41, 2.41]}, "next_atom_beyond_those_A": 3.0, "Voronoi_volume_A3": 17.2, "Bader_charge_e": 0.35}, "top_over_its_two_ends_eV": {"r²SCAN": [0.6, 0.6]}, "top_over_the_lowest_form_eV": {"r²SCAN": 0.6}}, {"hop": 2, "between_forms": ["A", "A"], "atoms_that_move_A": [["Ru", 2.68]], "Ru_at_the_top": {"neighbours_A": {"Ge": [2.4], "Ru": [2.42, 2.51, 2.53, 2.78, 2.79, 2.89, 2.89]}, "next_atom_beyond_those_A": 3.45, "Voronoi_volume_A3": 16.9, "Bader_charge_e": -0.01}, "top_over_its_two_ends_eV": {"r²SCAN": [2.06, 2.06]}, "top_over_the_lowest_form_eV": {"r²SCAN": 2.06}}], "lowest_route_in_any_direction": {"hops_in_a_repeat": 5, "repeat_A": 2.7, "highest_hop": 2, "migration_barrier_eV": {"r²SCAN": 2.06, "PBEsol": 2.14, "RPBE": 1.91}}}, {"defect": "Ge as an interstitial, or on a site beside an interstitial Ru atom", "not_calculated": "The learned potential put this defect's forms, and any routes that it found, over 1 eV above another's."}], "at_the_boundary": [{"defect": "Ge on a site", "searched": {"PET-MAD": {"starts": 22, "forms": 6}, "r²SCAN": {"forms": 2}}, "forms": [{"form": "A", "Ge": {"height_A": 0.0, "neighbours_A": {"Ru": [2.54, 2.54, 2.62, 2.62, 2.62, 2.62, 2.62, 2.67, 2.67, 2.72, 2.72]}, "next_atom_beyond_those_A": 3.71, "Voronoi_volume_A3": 13.3, "from_the_nearest_Ru_site_A": 0.07, "Bader_charge_e": 0.17}, "over_the_lowest_form_eV": {"r²SCAN": 0.0}}], "lowest_form_over_the_lowest_state_of_Ge_here_eV": {"r²SCAN": 0.0, "PBEsol": 0.0, "RPBE": 0.0}}, {"defect": "Ge in place of Ru, with one Ru vacancy", "searched": {"PET-MAD": {"starts": 134, "forms": 108, "paths": 293}, "r²SCAN": {"forms": 9, "paths": 7, "further_tops_looked_at": 1}}, "forms": [{"form": "A", "Ge": {"height_A": 0.0, "neighbours_A": {"Ru": [2.51, 2.51, 2.58, 2.58, 2.61, 2.65, 2.66, 2.66, 2.71, 2.77]}, "next_atom_beyond_those_A": 3.6, "Voronoi_volume_A3": 14.2, "from_the_nearest_Ru_site_A": 0.08, "Bader_charge_e": 0.15}, "emptiest_Ru_site_before_it_was_emptied": {"height_A": 0.0, "neighbours_A": {"Ru": [2.53, 2.53, 2.61, 2.61, 2.61, 2.61, 2.62, 2.62, 2.62, 2.7, 2.7]}, "next_atom_beyond_those_A": 3.7, "Voronoi_volume_A3": 13.0}, "nearest_atom_to_that_site_now_A": 2.42, "Ge_to_that_A": 2.63, "over_the_lowest_form_eV": {"r²SCAN": 0.0}}, {"form": "B", "Ge": {"height_A": 1.83, "neighbours_A": {"Ru": [2.58, 2.61, 2.62, 2.67, 2.68, 2.71, 2.74, 2.75, 2.78, 2.8, 2.82]}, "next_atom_beyond_those_A": 3.67, "Voronoi_volume_A3": 14.9, "from_the_nearest_Ru_site_A": 0.12, "Bader_charge_e": 0.14}, "emptiest_Ru_site_before_it_was_emptied": {"height_A": 0.0, "neighbours_A": {"Ru": [2.53, 2.53, 2.61, 2.61, 2.61, 2.61, 2.62, 2.62, 2.62, 2.7, 2.7]}, "next_atom_beyond_those_A": 3.7, "Voronoi_volume_A3": 13.0}, "nearest_atom_to_that_site_now_A": 2.42, "Ge_to_that_A": 2.54, "over_the_lowest_form_eV": {"r²SCAN": 0.37}}, {"form": "C", "Ge": {"height_A": 0.07, "neighbours_A": {"Ru": [2.52, 2.55, 2.59, 2.6, 2.61, 2.62, 2.67, 2.68, 2.73, 2.74]}, "next_atom_beyond_those_A": 3.67, "Voronoi_volume_A3": 14.6, "from_the_nearest_Ru_site_A": 0.16, "Bader_charge_e": 0.14}, "emptiest_Ru_site_before_it_was_emptied": {"height_A": 1.88, "neighbours_A": {"Ru": [2.61, 2.61, 2.61, 2.67, 2.68, 2.68, 2.7, 2.7, 2.72, 2.72, 2.72, 2.72]}, "next_atom_beyond_those_A": 3.76, "Voronoi_volume_A3": 13.6}, "nearest_atom_to_that_site_now_A": 2.47, "Ge_to_that_A": 2.47, "over_the_lowest_form_eV": {"r²SCAN": 0.49}}, {"form": "D", "Ge": {"height_A": 0.01, "neighbours_A": {"Ru": [2.52, 2.54, 2.61, 2.62, 2.62, 2.64, 2.66, 2.66, 2.67, 2.71, 2.72]}, "next_atom_beyond_those_A": 3.7, "Voronoi_volume_A3": 13.3, "from_the_nearest_Ru_site_A": 0.06, "Bader_charge_e": 0.17}, "emptiest_Ru_site_before_it_was_emptied": {"height_A": 2.28, "neighbours_A": {"Ru": [2.53, 2.61, 2.63, 2.63, 2.68, 2.68, 2.68, 2.68, 2.7, 2.7, 2.89, 2.89]}, "next_atom_beyond_those_A": 3.7, "Voronoi_volume_A3": 13.7}, "nearest_atom_to_that_site_now_A": 2.4, "Ge_to_that_A": 4.56, "over_the_lowest_form_eV": {"r²SCAN": 0.68}}, {"form": "E", "Ge": {"height_A": 0.12, "neighbours_A": {"Ru": [2.58, 2.62, 2.63, 2.68, 2.71, 2.77, 2.79, 2.81, 2.83, 2.84, 3.02, 3.04]}, "next_atom_beyond_those_A": 3.65, "Voronoi_volume_A3": 15.6, "from_the_nearest_Ru_site_A": 0.13, "Bader_charge_e": 0.15}, "emptiest_Ru_site_before_it_was_emptied": {"height_A": 1.88, "neighbours_A": {"Ru": [2.61, 2.61, 2.61, 2.67, 2.68, 2.68, 2.7, 2.7, 2.72, 2.72, 2.72, 2.72]}, "next_atom_beyond_those_A": 3.76, "Voronoi_volume_A3": 13.6}, "nearest_atom_to_that_site_now_A": 2.5, "Ge_to_that_A": 2.62, "over_the_lowest_form_eV": {"r²SCAN": 1.21}}, {"form": "F", "Ge": {"height_A": 1.88, "neighbours_A": {"Ru": [2.54, 2.6, 2.62, 2.67, 2.67, 2.7, 2.74, 2.75, 2.78, 2.8, 2.83]}, "next_atom_beyond_those_A": 3.65, "Voronoi_volume_A3": 15.2, "from_the_nearest_Ru_site_A": 0.15, "Bader_charge_e": 0.16}, "emptiest_Ru_site_before_it_was_emptied": {"height_A": 0.0, "neighbours_A": {"Ru": [2.62, 2.62, 2.62, 2.7, 2.7, 2.72, 2.72, 2.72, 2.72, 2.89, 2.89, 2.89, 2.89]}, "next_atom_beyond_those_A": 3.77, "Voronoi_volume_A3": 14.1}, "nearest_atom_to_that_site_now_A": 2.56, "Ge_to_that_A": 2.63, "over_the_lowest_form_eV": {"r²SCAN": 1.23}}], "lowest_form_over_the_lowest_state_of_Ge_here_eV": {"r²SCAN": 1.77, "PBEsol": 1.93, "RPBE": 1.67}, "main_hops": [{"hop": 1, "between_forms": ["B", "C"], "atoms_that_move_A": [["Ge", 2.41]], "Ge_at_the_top": {"height_A": 0.86, "neighbours_A": {"Ru": [2.34, 2.41, 2.43, 2.46]}, "next_atom_beyond_those_A": 2.84, "Voronoi_volume_A3": 16.7, "Bader_charge_e": 0.33}, "top_over_its_two_ends_eV": {"r²SCAN": [0.76, 0.65]}, "top_over_the_lowest_form_eV": {"r²SCAN": 1.13}}, {"hop": 2, "between_forms": ["F", "E"], "atoms_that_move_A": [["Ge", 2.52]], "Ge_at_the_top": {"height_A": 1.06, "neighbours_A": {"Ru": [2.39, 2.41, 2.45, 2.46]}, "next_atom_beyond_those_A": 2.88, "Voronoi_volume_A3": 17.4, "Bader_charge_e": 0.32}, "top_over_its_two_ends_eV": {"r²SCAN": [0.44, 0.46]}, "top_over_the_lowest_form_eV": {"r²SCAN": 1.67}}, {"hop": 3, "between_forms": ["D", "C"], "atoms_that_move_A": [["Ru", 2.51]], "Ru_at_the_top": {"height_A": 1.91, "neighbours_A": {"Ru": [2.49, 2.5, 2.55, 2.57, 2.82, 2.9, 2.9, 3.04, 3.08]}, "next_atom_beyond_those_A": 3.22, "Voronoi_volume_A3": 17.2, "Bader_charge_e": 0.04}, "top_over_its_two_ends_eV": {"r²SCAN": [1.3, 1.49]}, "top_over_the_lowest_form_eV": {"r²SCAN": 1.98}}, {"hop": 4, "between_forms": ["D", "D"], "atoms_that_move_A": [["Ru", 2.63]], "Ru_at_the_top": {"height_A": 2.11, "neighbours_A": {"Ru": [2.43, 2.54, 2.54, 2.54, 2.59, 2.65, 2.7, 2.75]}, "next_atom_beyond_those_A": 3.34, "Voronoi_volume_A3": 16.3, "Bader_charge_e": 0.06}, "top_over_its_two_ends_eV": {"r²SCAN": [1.3, 1.3]}, "top_over_the_lowest_form_eV": {"r²SCAN": 1.98}}, {"hop": 5, "between_forms": ["B", "F"], "atoms_that_move_A": [["Ru", 2.64]], "Ru_at_the_top": {"height_A": 0.06, "neighbours_A": {"Ru": [2.46, 2.49, 2.51], "Ge": [2.46]}, "next_atom_beyond_those_A": 2.81, "Voronoi_volume_A3": 17.2, "Bader_charge_e": -0.01}, "top_over_its_two_ends_eV": {"r²SCAN": [2.31, 1.46]}, "top_over_the_lowest_form_eV": {"r²SCAN": 2.68}}], "lowest_route_along_[1-210]": {"hops_in_a_repeat": 6, "repeat_A": {"[1-210]": 2.7, "[10-1-2]": 0.0}, "highest_hop": 4, "migration_barrier_eV": {"r²SCAN": 1.98, "PBEsol": 2.08, "RPBE": 1.84}}, "lowest_route_along_[10-1-2]": {"hops_in_a_repeat": 9, "repeat_A": {"[1-210]": 1.35, "[10-1-2]": 4.86}, "highest_hop": 5, "migration_barrier_eV": {"r²SCAN": 2.68, "PBEsol": 2.77, "RPBE": 2.47}}}, {"defect": "Ge as an interstitial, or on a site beside an interstitial Ru atom", "not_calculated": "The learned potential put this defect's forms, and any routes that it found, over 1 eV above another's."}], "result": {"in the perfect crystal": {"carried_in_r²SCAN_by": "Ge in place of Ru, with one Ru vacancy", "activation_energy_eV": {"r²SCAN": 4.45, "PBEsol": 4.74, "RPBE": 4.16}}, "along [1-210]": {"carried_in_r²SCAN_by": "Ge in place of Ru, with one Ru vacancy", "activation_energy_eV": {"r²SCAN": 3.75, "PBEsol": 4.01, "RPBE": 3.51}}, "along [10-1-2]": {"carried_in_r²SCAN_by": "Ge in place of Ru, with one Ru vacancy", "activation_energy_eV": {"r²SCAN": 4.45, "PBEsol": 4.7, "RPBE": 4.13}}, "segregation_energy_eV_negative_if_bound": {"r²SCAN": -0.71, "PBEsol": -0.72, "RPBE": -0.64}, "easiest_top_over_the_lowest_state_in_the_perfect_crystal_eV": {"r²SCAN": 3.04, "PBEsol": 3.29, "RPBE": 2.87}, "easiest_direction_less_the_perfect_crystal_eV": {"r²SCAN": -0.7, "PBEsol": -0.73, "RPBE": -0.65}, "agreement": "The methods agree on the sign. In r²SCAN, PBEsol and RPBE the activation energy is lower along the boundary. They span 0.08 eV, or 11% of the largest.", "with_the_segregation_energy_counted": {"about": "That difference plus the segregation energy is the change in the activation energy of the flux of Ge, while it's dilute and in equilibrium with the perfect crystal. A strongly bound one soon fills its sites, and then gains less.", "easiest_direction_less_the_perfect_crystal_eV": {"r²SCAN": -1.41, "PBEsol": -1.45, "RPBE": -1.29}, "agreement": "The methods agree on the sign. In r²SCAN, PBEsol and RPBE that flux has a lower activation energy along the boundary. They span 0.16 eV, or 11% of the largest."}, "log10_rates": {"about": "The common logarithm of (kT/h) exp(−E/kT), per second, with that activation energy as E. The prefactor is assumed, and entropies and correlation are left out, so it may be off by a few powers of ten.", "at_100_C": {"easiest direction": {"r²SCAN": -37.8, "PBEsol": -41.3, "RPBE": -34.5, "spread": 6.8}, "perfect crystal": {"r²SCAN": -47.2, "PBEsol": -51.1, "RPBE": -43.3, "spread": 7.8}}, "at_400_C": {"easiest direction": {"r²SCAN": -14.9, "PBEsol": -16.9, "RPBE": -13.1, "spread": 3.8}, "perfect crystal": {"r²SCAN": -20.2, "PBEsol": -22.3, "RPBE": -18.0, "spread": 4.3}}}}, "structures": {"of": "Ge in place of Ru, with one Ru vacancy, at the boundary, relaxed in r²SCAN", "cell_A": [[6.7603, -4.8633, 0.0], [6.7603, 4.8633, 0.0], [0.0, 0.0, 28.8611]], "boundary_at_z_A": 14.43, "symbols": "Ru Ru Ru Ru Ru Ru Ru Ru Ru Ru Ru Ru Ru Ru Ru Ru Ru Ru Ru Ru Ru Ru Ru Ru Ru Ru Ru Ru Ru Ru Ru Ru Ru Ru Ru Ru Ru Ru Ru Ru Ru Ru Ru Ru Ru Ru Ru Ru Ru Ru Ru Ru Ru Ru Ru Ru Ru Ru Ru Ru Ru Ru Ru Ru Ru Ru Ru Ru Ru Ru Ru Ru Ru Ru Ru Ru Ru Ru Ru Ru Ru Ru Ru Ru Ru Ru Ru Ru Ru Ru Ru Ru Ru Ru Ru Ru Ru Ru Ru Ru Ru Ru Ru Ru Ru Ru Ru Ru Ru Ru Ru Ru Ru Ru Ru Ru Ru Ru Ru Ru Ru Ru Ru Ru Ru Ru Ru Ru Ru Ru Ru Ru Ru Ru Ru Ru Ru Ru Ge", "lowest_form_A": [[2.03, 2.2, 0.0], [0.68, 4.43, 0.0], [0.68, 0.77, 1.88], [0.68, 0.77, 26.98], [4.73, 2.2, 0.0], [3.38, 4.43, 0.0], [3.38, 0.77, 1.88], [3.38, 0.77, 26.98], [7.44, 2.2, 0.0], [6.08, 4.43, 0.0], [6.08, 0.77, 1.88], [6.08, 0.77, 26.98], [10.14, 2.2, 0.0], [8.79, 4.43, 0.0], [8.79, 0.77, 1.88], [8.79, 0.77, 26.98], [12.84, 2.2, 0.0], [11.49, 4.43, 0.0], [11.49, 0.77, 1.88], [11.49, 0.77, 26.98], [0.67, 3.35, 2.28], [2.03, 1.85, 3.98], [-0.68, 4.47, 4.3], [0.67, 2.98, 6.03], [2.02, 0.74, 6.38], [-0.68, 4.11, 8.09], [0.67, 1.87, 8.44], [2.03, 0.39, 10.16], [-0.7, 3.01, 10.5], [0.68, 1.52, 12.19], [0.67, 4.09, 12.56], [-0.67, 2.69, 14.43], [0.67, 4.09, 16.3], [0.68, 1.52, 16.66], [-0.7, 3.01, 18.36], [2.03, 0.39, 18.7], [0.67, 1.87, 20.42], [-0.68, 4.11, 20.77], [2.02, 0.74, 22.48], [0.67, 2.98, 22.83], [-0.68, 4.47, 24.56], [2.03, 1.85, 24.88], [0.68, 3.34, 26.58], [3.38, 3.35, 2.28], [4.73, 1.85, 3.98], [2.03, 4.47, 4.3], [3.38, 2.98, 6.03], [4.73, 0.74, 6.38], [2.03, 4.11, 8.09], [3.38, 1.86, 8.44], [4.72, 0.38, 10.15], [2.04, 2.98, 10.49], [3.39, 1.5, 12.26], [3.38, 4.08, 12.56], [2.07, 2.68, 14.43], [3.38, 4.08, 16.3], [3.39, 1.5, 16.6], [2.04, 2.98, 18.37], [4.72, 0.38, 18.71], [3.38, 1.86, 20.42], [2.03, 4.11, 20.77], [4.73, 0.74, 22.48], [3.38, 2.98, 22.83], [2.03, 4.47, 24.56], [4.73, 1.85, 24.88], [3.38, 3.34, 26.58], [6.08, 3.34, 2.28], [7.44, 1.86, 3.99], [4.73, 4.47, 4.31], [6.08, 2.98, 6.03], [7.43, 0.74, 6.38], [4.73, 4.11, 8.09], [6.08, 1.87, 8.43], [7.44, 0.38, 10.15], [4.73, 2.99, 10.5], [6.08, 1.5, 12.17], [6.05, 4.09, 12.53], [4.66, 2.65, 14.43], [6.04, 0.42, 14.43], [6.05, 4.09, 16.33], [6.08, 1.5, 16.69], [4.73, 2.99, 18.36], [7.44, 0.38, 18.71], [6.08, 1.87, 20.43], [4.73, 4.11, 20.77], [7.43, 0.74, 22.48], [6.08, 2.98, 22.83], [4.73, 4.47, 24.56], [7.44, 1.85, 24.87], [6.08, 3.34, 26.58], [8.79, 3.34, 2.28], [10.14, 1.86, 3.99], [7.44, 4.47, 4.31], [8.79, 2.98, 6.03], [10.14, 0.74, 6.38], [7.44, 4.12, 8.09], [8.79, 1.87, 8.43], [10.14, 0.38, 10.14], [7.45, 3.0, 10.5], [8.79, 1.5, 12.17], [8.82, 4.08, 12.54], [7.45, 2.63, 14.43], [8.78, 0.41, 14.43], [8.82, 4.08, 16.32], [8.79, 1.5, 16.69], [7.45, 3.0, 18.36], [10.14, 0.38, 18.72], [8.79, 1.87, 20.43], [7.44, 4.11, 20.77], [10.14, 0.74, 22.48], [8.79, 2.98, 22.83], [7.44, 4.47, 24.55], [10.14, 1.86, 24.87], [8.79, 3.34, 26.58], [11.49, 3.34, 2.28], [12.84, 1.85, 3.98], [10.14, 4.47, 4.31], [11.49, 2.98, 6.03], [12.84, 0.74, 6.38], [10.14, 4.12, 8.08], [11.49, 1.87, 8.43], [12.84, 0.38, 10.16], [10.12, 3.0, 10.48], [11.48, 1.5, 12.17], [11.48, 4.1, 12.56], [10.15, 2.65, 14.43], [11.5, 0.41, 14.43], [11.48, 4.1, 16.3], [11.48, 1.5, 16.69], [10.13, 3.0, 18.38], [12.84, 0.38, 18.7], [11.49, 1.87, 20.43], [10.14, 4.11, 20.78], [12.84, 0.74, 22.48], [11.49, 2.98, 22.83], [10.14, 4.47, 24.56], [12.84, 1.85, 24.88], [11.49, 3.34, 26.58], [0.75, 0.38, 14.43]], "top_of_the_easiest_route_A": [[2.03, 2.2, 0.0], [0.68, 4.43, 0.0], [0.68, 0.77, 1.88], [0.68, 0.77, 26.98], [4.73, 2.2, 0.0], [3.38, 4.43, 0.0], [3.38, 0.77, 1.88], [3.38, 0.77, 26.98], [7.44, 2.2, 0.0], [6.08, 4.43, 0.0], [6.08, 0.77, 1.88], [6.08, 0.77, 26.98], [10.14, 2.2, 0.0], [8.79, 4.43, 0.0], [8.79, 0.77, 1.88], [8.79, 0.77, 26.98], [12.84, 2.2, 0.0], [11.49, 4.43, 0.0], [11.49, 0.77, 1.88], [11.49, 0.77, 26.98], [0.67, 3.34, 2.28], [2.02, 1.85, 3.98], [-0.68, 4.46, 4.3], [0.67, 2.98, 6.02], [2.03, 0.72, 6.37], [-0.68, 4.08, 8.08], [0.66, 1.84, 8.42], [2.03, 0.36, 10.14], [-0.69, 2.96, 10.47], [0.67, 1.42, 12.16], [0.69, 3.95, 12.61], [-0.66, 2.7, 14.43], [0.69, 4.14, 16.25], [0.69, 1.57, 16.69], [-0.67, 3.03, 18.39], [2.03, 0.41, 18.73], [0.68, 1.89, 20.44], [-0.67, 4.13, 20.79], [2.03, 0.76, 22.49], [0.68, 3.0, 22.84], [-0.67, 4.48, 24.56], [2.03, 1.86, 24.88], [0.68, 3.35, 26.58], [3.37, 3.34, 2.28], [4.72, 1.84, 3.98], [2.02, 4.46, 4.3], [3.38, 2.97, 6.02], [4.72, 0.73, 6.37], [2.01, 4.09, 8.08], [3.37, 1.85, 8.42], [4.71, 0.34, 10.13], [2.02, 2.96, 10.47], [3.39, 1.47, 12.14], [3.4, 4.01, 12.55], [2.04, 2.68, 14.44], [3.4, 0.4, 14.4], [3.39, 4.13, 16.33], [3.4, 1.52, 16.71], [2.04, 3.03, 18.39], [4.74, 0.4, 18.73], [3.39, 1.89, 20.44], [2.04, 4.13, 20.78], [4.74, 0.76, 22.49], [3.38, 3.0, 22.84], [2.03, 4.48, 24.56], [4.74, 1.86, 24.88], [3.38, 3.35, 26.58], [6.08, 3.34, 2.28], [7.43, 1.85, 3.98], [4.73, 4.46, 4.3], [6.07, 2.97, 6.02], [7.43, 0.74, 6.37], [4.71, 4.1, 8.1], [6.06, 1.84, 8.42], [7.41, 0.35, 10.13], [4.75, 2.95, 10.49], [6.1, 3.88, 12.52], [4.72, 2.68, 14.51], [6.1, 0.5, 14.26], [6.05, 4.13, 16.37], [6.09, 1.52, 16.67], [4.75, 3.03, 18.38], [7.44, 0.4, 18.72], [6.09, 1.89, 20.44], [4.74, 4.13, 20.78], [7.44, 0.76, 22.49], [6.09, 3.0, 22.84], [4.74, 4.48, 24.56], [7.44, 1.86, 24.88], [6.08, 3.35, 26.58], [8.79, 3.34, 2.28], [10.14, 1.84, 3.98], [7.43, 4.46, 4.3], [8.79, 2.97, 6.02], [10.13, 0.73, 6.37], [7.43, 4.11, 8.02], [8.78, 1.84, 8.42], [10.13, 0.34, 10.14], [7.42, 3.06, 10.38], [7.63, 1.61, 12.32], [8.8, 3.97, 12.53], [7.45, 2.68, 14.62], [8.82, 0.47, 14.32], [8.84, 4.12, 16.36], [8.8, 1.52, 16.69], [7.44, 3.01, 18.39], [10.15, 0.4, 18.73], [8.79, 1.89, 20.44], [7.44, 4.13, 20.79], [10.14, 0.76, 22.49], [8.79, 3.0, 22.84], [7.44, 4.48, 24.56], [10.14, 1.86, 24.88], [8.79, 3.35, 26.58], [11.49, 3.34, 2.28], [12.84, 1.85, 3.98], [10.13, 4.46, 4.3], [11.48, 2.98, 6.02], [12.82, 0.72, 6.37], [10.14, 4.09, 8.11], [11.49, 1.85, 8.42], [12.82, 0.35, 10.14], [10.09, 2.94, 10.51], [11.49, 1.46, 12.14], [11.48, 4.01, 12.55], [10.18, 2.68, 14.52], [11.51, 0.4, 14.4], [11.51, 4.13, 16.32], [11.5, 1.52, 16.7], [10.14, 3.03, 18.38], [12.86, 0.41, 18.73], [11.5, 1.89, 20.44], [10.15, 4.13, 20.78], [12.85, 0.76, 22.5], [11.5, 3.0, 22.84], [10.14, 4.48, 24.56], [12.85, 1.86, 24.88], [11.49, 3.35, 26.58], [0.68, 0.39, 14.43]]}, "run_times": ["search for forms and paths on the learned potential PET-MAD, 13 runs (95 to 140 atoms): 2 to 2,339 s each on 8 vCPUs (AMD EPYC, Intel Xeon).", "search for forms and paths on the learned potential PET-MAD, 2 runs (139 to 141 atoms): 725 to 3,071 s each on 16 vCPUs (AMD EPYC, Intel Xeon).", "force constants on the learned potential PET-MAD, from which DFT's optimiser starts, 7 runs (139 to 140 atoms): 53 to 156 s each on 8 vCPUs (AMD EPYC, Intel Xeon).", "r²SCAN relaxations of forms, paths and saddles in the DFT code, 7 runs (139 to 140 atoms): 27 to 100 s each on one H100.", "r²SCAN single point, with a search for lower electronic states, in the DFT code, 12 runs (139 to 140 atoms): 45 to 79 s each on one H100.", "PBEsol stresses of the perfect crystal, for its lattice, in the DFT code (2 atoms): 13 s on 16 vCPUs (AMD EPYC).", "PBEsol single point, with a search for lower electronic states, in the DFT code, 5 runs (139 to 140 atoms): 23 to 32 s each on one H100.", "RPBE stresses of the perfect crystal, for its lattice, in the DFT code (2 atoms): 13 s on 16 vCPUs (AMD EPYC).", "RPBE single point, with a search for lower electronic states, in the DFT code, 5 runs (139 to 140 atoms): 27 to 34 s each on one H100.", "r²SCAN single point, with a search for lower electronic states, in the DFT code (140 atoms): 725 s on 16 vCPUs (AMD EPYC).", "PBEsol single point, with a search for lower electronic states, in the DFT code (140 atoms): 348 s on 16 vCPUs (AMD EPYC).", "RPBE single point, with a search for lower electronic states, in the DFT code (140 atoms): 343 s on 16 vCPUs (AMD EPYC).", "r²SCAN relaxations of forms, paths and saddles in the DFT code, 6 runs (95 to 96 atoms): 210 to 723 s each on 8 vCPUs (AMD EPYC 9755, Intel Xeon).", "r²SCAN single point, with a search for lower electronic states, in the DFT code, 6 runs (95 to 96 atoms): 676 to 1,104 s each on 8 vCPUs (AMD EPYC, AMD EPYC 9755, Intel Xeon).", "PBEsol single point, with a search for lower electronic states, in the DFT code, 4 runs (95 to 96 atoms): 238 to 536 s each on 8 vCPUs (AMD EPYC, AMD EPYC 9755).", "RPBE single point, with a search for lower electronic states, in the DFT code, 4 runs (95 to 96 atoms): 251 to 776 s each on 8 vCPUs (AMD EPYC, AMD EPYC 9755)."]}